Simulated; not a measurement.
{"material": "Fm-3m MnO(100) on I-42d AgAlSe₂(101)", "family": "junctions of semiconductors and insulators", "design": {"substrate": "AgAlSe2", "film": "MnO", "fit": 1}, "method": "One abrupt interface between two stoichiometric slabs in vacuum, at 0 K, with the film strained to the substrate. Indices are on the axes of each space group's standard setting. Each crystal was relaxed beforehand in r²SCAN+rVV10 in VASP. The learned potential PET-MAD ranked its faces and endings, and with D3 chose the arrangement, and but for magnetic metals and some other magnets set the film's thinning and inner displacements and each slab's far face, which DFT holds as they are. r²SCAN+rVV10 in our DFT code (PAW, 480 eV, dipole correction) relaxed up to 6 Å on each side of the interface, and the same atoms of each slab alone, for up to three pairs of endings. The values are those of the pair with the highest work of separation less the cost of its two cuts, which is the potential's less what the bare slabs gain in DFT. Band edges are those of the unstrained bulk crystals in HSE06, plus any spin–orbit shift from r²SCAN in VASP, lined up by the atoms' potentials in each slab's middle, and followed to the interface along any field there.", "check_against_measurements": {"summary": "The valence offsets were compared with published measurements on 103 pairs, whatever face was measured, and the conduction offsets on 40, many of them derived from measured gaps. They were 0.91 and 0.93 eV off (root mean square). Half of the valence offsets were within 0.38 eV, but 19 missed by over 1 eV, and the worst by 3.9 eV. Sorted afterwards, those with a face that is said to be made neutral by a partly filled plane, or with a warning of a field, did no better than predicting no change, and those with a gap of over 6 eV were about 1.2 eV off. The work and the dipole are unchecked. About a fifth of the library was added after this comparison: most of its magnets, ordered alloys and semimetals, every crystal of over 24 atoms, and those with Pr, Nd or a noble gas.", "properties": {"valence offset": {"bar": "missed, with a mean error in a change of 0.92 eV, against a bar of 0.35 and 1.76 for predicting no change", "least_change_taken_as_resolved": "0.95 eV"}, "conduction offset": {"bar": "missed, with a mean error in a change of 0.70 eV, against a bar of 0.35 and 1.42 for predicting no change", "least_change_taken_as_resolved": "0.95 eV"}}}, "known_limit": "Our DFT code often warns that a k-mesh, which is shifted off Γ, lacks the crystal's symmetry. For 107 bulk crystals with that warning, the HSE06 gaps were within 0.1 eV of VASP's. Its effect on the slabs is untested.", "warnings": ["HSE06 can miss a magnet's gap by over 1 eV. It makes those of iron(III)'s and chromium(III)'s oxides too wide, and those of manganese(II)'s compounds too narrow.", "Nothing tests how far the two crystals would react in time, or whether this interface could be grown. Other faces, endings or oxygen contents can give very different values."], "substrate": {"formula": "AgAlSe2", "space_group": "I-42d", "lattice_lengths_A": [5.976, 5.976, 10.875], "face": "(101)", "cells_in_the_ending": 1, "outer_planes_before_relaxing": "Se, Al at 0.5 Å, Se at 1.1 Å, Al at 1.8 Å", "on_the_relaxed_bare_face": "each element's outermost atom lies at a depth of 0.0 Å for Se, 1.1 Å for Al and 2.9 Å for Ag", "hse06_gap_eV": 2.31, "r2scan_rvv10_gap_without_spin_orbit_coupling_eV": 1.78, "spin_orbit_coupling_included": true, "bare_ionisation_energy_eV": 6.4, "bare_electron_affinity_eV": 4.08}, "film": {"formula": "MnO", "space_group": "Fm-3m", "lattice_lengths_A": [4.399, 4.399, 4.399], "face": "(100)", "cells_in_the_ending": 1, "outer_planes_before_relaxing": "Mn₂O₂, Mn₂O₂ at 2.2 Å", "on_the_relaxed_bare_face": "each element's outermost atom lies at a depth of 0.0 Å for O and 0.0 Å for Mn", "space_group_note": "The group is that without the spins. The cell was relaxed in a magnetic order of lower symmetry.", "note": "The lattice lengths are the unstrained crystal's, and the bare levels the strained film's.", "hse06_gap_eV": 3.01, "r2scan_rvv10_gap_without_spin_orbit_coupling_eV": 1.68, "spin_orbit_coupling_included": false, "bare_ionisation_energy_eV": 5.02, "bare_electron_affinity_eV": 2.01}, "fit": "2 cells of MnO(100) on 1 of AgAlSe₂(101), with [011] along [010], in 37.1 Å² and 104 atoms; the film is strained by +0.8% and −4.9% in the plane and +2.3% along its normal", "values": {"valence_offset_eV": -0.63, "conduction_offset_eV": 0.07, "work_of_separation_J_per_m2": 1.06, "shortest_distance_across_A": 1.78, "interface_dipole_eV": -2.01, "alignment": "between types I and II, as the two conduction edges are nearly level"}, "standard_errors": {"work_of_separation_J_per_m2": 0.27, "valence_offset_eV": 0.58, "conduction_offset_eV": 0.58, "interface_dipole_eV": 0.69, "shortest_distance_across_A": 0.34}, "definitions": {"valence_offset_eV": "The film's valence edge less the substrate's.", "conduction_offset_eV": "The film's conduction edge less the substrate's.", "work_of_separation_J_per_m2": "The energy to part the interface into two relaxed slabs, with the film still strained.", "shortest_distance_across_A": "The shortest distance between an atom of the substrate and one of the film.", "interface_dipole_eV": "How far joining raises the film's levels against the substrate's, from where a common vacuum level puts them.", "standard_errors": "Rough allowances for tied endings, a field in a slab, charge in r²SCAN's bands or a semimetal's gap on the k-mesh. They aren't statistical, and leave out the method's own error."}, "search": ["the learned potential PET-MAD, with D3's dispersion, relaxed 32 placings of 2 pairs of endings, and has a work of separation of 0.43 J/m² for this one", "AgAlSe₂ ends, before relaxing and in one cell of its face, in Se, Al at 0.5 Å, Se at 1.1 Å, Al at 1.8 Å", "MnO ends, before relaxing and in one cell of its face, in Mn₂O₂, Mn₂O₂ at 2.2 Å", "the potential has no spin, and was given Mg in place of Mn", "in the search, magnetic MnO kept its bulk's structure throughout"], "other_endings": ["in the same DFT with AgAlSe₂ ending in Ag, Se at 0.7 Å, Ag at 1.3 Å, Se at 2.2 Å, which ranks 0.55 J/m² behind: valence offset +0.52 eV, conduction offset +1.22 eV, dipole −0.63 eV and work of separation 0.52 J/m², with a bare ionisation energy of 6.17 eV for AgAlSe₂ and O–Ag nearest across (its joined cell's furthest atom, of Ag, moved 0.70 Å)", "another pair of endings ties with the first, in this ranking or in the potential's alone, so its values could have come first"], "bonding": "shortest distance across 1.78 Å (O–Al, the film's atom first); contacts within 1.17 times their covalent radii and 0.7 Å of both atoms' shortest: O–Al 2.7 per nm² at 1.78 Å, Mn–Se 5.4 per nm² at 2.57–2.85 Å", "magnetism": ["bulk MnO is antiferromagnetic, with 4.4 µB on Mn, which came lowest from 3 collinear starts in VASP's r²SCAN before it was relaxed, by 50 meV for each magnetic atom; longer and non-collinear orders weren't tried, and the real crystal's may differ", "in our DFT code's spheres, which differ from VASP's, its magnetic atoms nearest the interface have 4.0 to 4.1 µB on Mn, against 4.1 µB on Mn at the bare face; inside the slab they have 4.1 µB on Mn", "MnO's cells are counted as magnetic ones, and its slab's moments needn't cancel", "with spins started as in the bulk, the joined cell has 0.0 µB, and its parts 0.0"], "moments_of_the_structures_atoms_bohr_magnetons": [-0.0, 0.0, -0.0, -0.0, -0.0, 0.0, -0.0, -0.0, 0.0, -0.0, -0.0, 0.0, -0.0, -0.0, 0.0, 0.0, -0.0, 0.0, -0.0, -0.0, 0.0, -0.0, -0.0, 0.0, 0.0, 0.0, 0.0, -0.0, -0.0, 0.01, 0.0, -0.01, 4.1, 0.04, -4.1, -0.04, 4.11, -0.01, -4.11, 0.01, 4.11, 0.0, -4.11, -0.0, 4.11, -0.0, -4.11, 0.0, 4.11, -0.0, -4.11, -0.0, 4.11, -0.0, -4.11, -0.0, 4.09, -0.0, -4.1, 0.01, 4.08, 0.01, -4.1, -0.0, 3.97, -0.04, -4.02, 0.02, 4.1, 0.04, -4.1, -0.04, 4.11, -0.01, -4.11, 0.01, 4.11, 0.0, -4.11, -0.0, 4.11, -0.0, -4.11, 0.0, 4.11, 0.0, -4.11, -0.0, 4.11, 0.0, -4.11, 0.0, 4.1, -0.01, -4.11, -0.02, 4.09, -0.02, -3.99, -0.01, 4.08, -0.01, -4.07, 0.05], "structure": {"cell_A": [[5.976, 0.0, 0.0], [2.988, 6.205, 0.0], [0.0, 0.0, 53.76]], "symbols": "Ag Se Ag Se Al Se Al Se Ag Se Ag Se Al Se Al Se Ag Se Ag Se Al Se Al Se Ag Se Ag Se Al Se Al Se Mn O Mn O Mn O Mn O Mn O Mn O Mn O Mn O Mn O Mn O Mn O Mn O Mn O Mn O Mn O Mn O Mn O Mn O Mn O Mn O Mn O Mn O Mn O Mn O Mn O Mn O Mn O Mn O Mn O Mn O Mn O Mn O Mn O Mn O Mn O Mn O", "substrate_atoms": 32, "positions_from_the_learned_potential_A": [[5.74, 1.44, 7.36], [3.87, 2.92, 6.77], [5.64, 4.2, 8.14], [1.63, 0.43, 8.63], [3.07, 2.38, 8.91], [7.71, 4.25, 9.69], [2.99, 6.19, 10.34], [4.47, 1.78, 10.79], [5.98, 3.77, 11.64], [4.26, 5.69, 12.29], [2.99, 1.39, 12.95], [7.47, 3.41, 13.79], [2.99, 5.21, 14.26], [4.7, 0.92, 14.91], [5.98, 2.83, 15.56], [4.48, 4.64, 16.03], [2.99, 0.45, 16.87], [1.28, 2.36, 17.53], [2.99, 4.27, 18.18], [4.48, 0.08, 19.03], [5.98, 1.89, 19.49], [4.7, 3.8, 20.15], [5.98, 5.71, 20.8], [1.49, 1.31, 21.27], [3.0, 3.29, 22.22], [7.28, 5.28, 22.75], [6.29, 0.67, 23.53], [4.73, 2.76, 24.14], [6.01, 4.75, 24.71], [1.74, 0.31, 25.7], [2.68, 2.4, 25.2], [7.72, 4.22, 26.23], [4.64, 0.1, 46.99], [6.14, 1.66, 46.99], [1.66, 3.21, 46.99], [6.14, 4.76, 46.99], [6.14, 1.72, 44.74], [1.66, 3.27, 44.74], [6.14, 4.82, 44.74], [4.64, 0.17, 44.74], [1.66, 3.33, 42.5], [6.14, 4.88, 42.5], [4.64, 0.23, 42.5], [6.14, 1.78, 42.5], [6.14, 4.95, 40.25], [4.64, 0.29, 40.25], [6.14, 1.85, 40.25], [1.66, 3.4, 40.25], [4.64, 0.36, 38.0], [6.14, 1.91, 38.0], [7.63, 3.46, 38.0], [6.14, 5.01, 38.0], [6.14, 1.97, 35.75], [7.63, 3.52, 35.75], [6.14, 5.07, 35.75], [4.64, 0.42, 35.75], [7.63, 3.59, 33.5], [6.14, 5.14, 33.5], [4.64, 0.48, 33.5], [6.14, 2.04, 33.5], [6.14, 5.2, 31.25], [4.64, 0.55, 31.25], [6.14, 2.1, 31.25], [7.63, 3.65, 31.25], [1.66, 0.61, 29.01], [6.14, 2.16, 29.01], [7.63, 3.71, 29.01], [6.14, 5.26, 29.01], [1.66, 0.1, 46.99], [3.15, 1.66, 46.99], [4.64, 3.21, 46.99], [3.15, 4.76, 46.99], [3.15, 1.72, 44.74], [4.64, 3.27, 44.74], [3.15, 4.82, 44.74], [1.66, 0.17, 44.74], [4.64, 3.33, 42.5], [3.15, 4.88, 42.5], [1.66, 0.23, 42.5], [3.15, 1.78, 42.5], [3.15, 4.95, 40.25], [1.66, 0.29, 40.25], [3.15, 1.85, 40.25], [4.64, 3.4, 40.25], [1.66, 0.36, 38.0], [3.15, 1.91, 38.0], [4.64, 3.46, 38.0], [3.15, 5.01, 38.0], [3.15, 1.97, 35.75], [4.64, 3.52, 35.75], [3.15, 5.07, 35.75], [1.66, 0.42, 35.75], [4.64, 3.59, 33.5], [3.15, 5.14, 33.5], [1.66, 0.48, 33.5], [3.15, 2.04, 33.5], [3.15, 5.2, 31.25], [1.66, 0.55, 31.25], [3.15, 2.1, 31.25], [4.64, 3.65, 31.25], [4.64, 0.61, 29.01], [3.15, 2.16, 29.01], [4.64, 3.71, 29.01], [3.15, 5.26, 29.01]], "relaxed_positions_A": [[5.74, 1.44, 7.36], [3.87, 2.92, 6.77], [5.64, 4.2, 8.14], [1.63, 0.43, 8.63], [3.07, 2.38, 8.91], [7.71, 4.25, 9.69], [2.99, 6.19, 10.34], [4.47, 1.78, 10.79], [5.98, 3.77, 11.64], [4.26, 5.69, 12.29], [2.99, 1.39, 12.95], [7.47, 3.41, 13.79], [2.99, 5.21, 14.26], [4.7, 0.92, 14.91], [5.98, 2.83, 15.56], [4.48, 4.64, 16.03], [2.99, 0.45, 16.87], [1.28, 2.36, 17.53], [2.99, 4.27, 18.18], [4.48, 0.08, 19.03], [5.98, 1.89, 19.49], [4.7, 3.8, 20.15], [5.98, 5.71, 20.8], [1.49, 1.31, 21.27], [3.06, 3.32, 22.26], [7.21, 5.24, 22.8], [6.18, 0.76, 23.54], [4.58, 2.76, 24.4], [5.94, 4.69, 24.78], [1.71, 0.34, 25.75], [3.05, 2.31, 26.21], [7.73, 4.31, 26.27], [4.64, 0.11, 46.88], [6.13, 1.66, 46.88], [1.65, 3.21, 46.88], [6.13, 4.76, 46.88], [6.13, 1.72, 44.63], [1.65, 3.27, 44.63], [6.13, 4.82, 44.63], [4.64, 0.17, 44.63], [1.65, 3.34, 42.38], [6.13, 4.89, 42.38], [4.64, 0.23, 42.38], [6.13, 1.78, 42.38], [6.13, 4.95, 40.14], [4.64, 0.3, 40.14], [6.13, 1.85, 40.14], [1.65, 3.4, 40.14], [4.64, 0.36, 37.89], [6.13, 1.91, 37.89], [7.62, 3.46, 37.89], [6.13, 5.01, 37.89], [6.13, 1.97, 35.64], [7.62, 3.53, 35.64], [6.13, 5.08, 35.64], [4.64, 0.42, 35.64], [7.61, 3.59, 33.37], [6.14, 5.14, 33.39], [4.65, 0.47, 33.39], [6.12, 2.04, 33.4], [6.11, 5.21, 31.1], [4.6, 0.6, 31.06], [6.15, 2.1, 31.07], [7.65, 3.64, 31.13], [1.59, 0.54, 28.6], [6.3, 2.11, 28.94], [7.53, 3.82, 28.78], [6.04, 5.32, 28.98], [1.65, 0.11, 46.88], [3.14, 1.66, 46.88], [4.64, 3.21, 46.88], [3.14, 4.76, 46.88], [3.14, 1.72, 44.63], [4.64, 3.27, 44.63], [3.14, 4.82, 44.63], [1.65, 0.17, 44.63], [4.64, 3.34, 42.38], [3.14, 4.89, 42.38], [1.65, 0.23, 42.38], [3.14, 1.78, 42.38], [3.14, 4.95, 40.14], [1.65, 0.3, 40.14], [3.14, 1.85, 40.14], [4.64, 3.4, 40.14], [1.65, 0.36, 37.89], [3.14, 1.91, 37.89], [4.64, 3.46, 37.89], [3.14, 5.01, 37.89], [3.14, 1.97, 35.64], [4.64, 3.53, 35.64], [3.14, 5.08, 35.64], [1.65, 0.42, 35.64], [4.65, 3.59, 33.38], [3.14, 5.13, 33.38], [1.64, 0.48, 33.4], [3.16, 2.04, 33.4], [3.15, 5.25, 31.13], [1.67, 0.57, 31.22], [3.12, 2.1, 31.26], [4.61, 3.6, 31.06], [4.66, 0.6, 28.82], [3.55, 2.16, 27.92], [4.63, 3.74, 28.82], [3.12, 5.23, 29.0]], "largest_force_eV_per_A": 0.061}, "run_times": ["structure search with the learned potential PET-MAD and D3 (104 atoms): 107 s on 16 vCPUs (AMD EPYC).", "r²SCAN+rVV10 potentials and edges of a bulk crystal in our DFT code, 2 runs (4 to 8 atoms): 5 to 6 s each on 16 vCPUs (AMD EPYC).", "HSE06 band edges of a bulk crystal in our DFT code, 2 runs (4 to 8 atoms): 9 s each on 16 vCPUs (AMD EPYC).", "r²SCAN+rVV10 relaxation of a slab in our DFT code, 7 runs (32 to 104 atoms): 42 to 3,806 s each on 16 vCPUs (AMD EPYC, Intel Xeon).", "r²SCAN+rVV10 single point of a slab in our DFT code, 5 runs (32 to 104 atoms): 36 to 409 s each on 16 vCPUs (AMD EPYC, Intel Xeon)."]}